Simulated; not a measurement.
{"material": "P6₃/mmc Hf(0001) on P6₃mc CdS(0001)A", "family": "metals on semiconductors and insulators", "design": {"substrate": "CdS", "film": "Hf", "fit": 1}, "method": "One abrupt interface between two stoichiometric slabs in vacuum, at 0 K, with the film strained to the substrate. Indices are on the axes of each space group's standard setting. Each crystal was relaxed beforehand in r²SCAN+rVV10 in VASP. The learned potential PET-MAD ranked its faces and endings, and with D3 chose the arrangement, and but for magnetic metals and some other magnets set the film's thinning and inner displacements and each slab's far face, which DFT holds as they are. r²SCAN+rVV10 in our DFT code (PAW, 480 eV, dipole correction) relaxed up to 6 Å on each side of the interface, and the same atoms of each slab alone, for up to three pairs of endings. The values are those of the pair with the highest work of separation less the cost of its two cuts, which is the potential's less what the bare slabs gain in DFT. Band edges are those of the unstrained bulk crystals in HSE06, plus any spin–orbit shift from r²SCAN in VASP, lined up by the atoms' potentials in each slab's middle, and followed to the interface along any field there.", "check_against_measurements": {"summary": "The barriers were compared with published measurements on 249 pairs, whatever face was measured and with a pair's two barriers related by its measured gap, and were 0.45 eV off for electrons and 0.53 for holes (root mean square), with the largest misses on wide gaps. Their differences between two substrates under one metal beat predicting none, though for electrons only narrowly without the gaps of over 5 eV, but those between two metals on one substrate didn't: they were 0.44 eV off against 0.38, though 70% of those measured at 0.2 eV or more had the right sign. The works were compared with those of 62 pairs, mostly from liquid drops on ceramics or glass and then raised by 28% (the median by which the solid metals' calculated surface energies exceed their liquids' measured surface tensions), and were 0.76 J/m² too high on average, most of all on nitrides, SiC and diamond, and their differences were worse than predicting none (1.04 against 0.54 J/m²). The dipole is unchecked. Where two metals' barriers were calculated to differ by 0.65 eV or more, the measured difference was typically a third of that, so a ranking of metals is the calculation's, and may not hold in real contacts. The 25 electron barriers that were calculated at 0.6 eV or less, with 1.5 eV or more for holes, were 0.5 eV too low on average. About a fifth of the library was added after this comparison: most of its magnets, ordered alloys and semimetals, every crystal of over 24 atoms, and those with Pr, Nd or a noble gas. Eleven electron barriers with those metals, seven of them Cr's, were then 0.77 eV off, or 0.43 without Cr on BN, which was 2.2 eV too low. Three more were stopped unfinished.", "properties": {"electron barrier": {"bar": "missed, with an error in a change of substrate of 0.63 eV, against a bar of 0.40 and 1.31 for predicting no change", "least_change_taken_as_resolved": "0.65 eV"}, "hole barrier": {"bar": "missed, with an error in a change of substrate of 0.80 eV, against a bar of 0.40 and 1.71 for predicting no change", "least_change_taken_as_resolved": "0.8 eV"}}, "failed": {"a barrier's change between two metals on one substrate": "an error of 0.44 eV, against a bar of 0.40 and 0.38 for predicting no change", "work of separation": "an error in a change of 1.04 J/m², against a bar of 0.45 and 0.54 for predicting no change"}}, "known_limit": "Against measurements of liquid metals on crystals with a gap, this method's works of separation did worse than predicting no change. They are those of ideal, clean faces, and can be many times the measured ones, above all on diamond, SiC and nitrides.", "warnings": ["Nothing tests how far the two crystals would react in time, or whether this interface could be grown. Other faces, endings or oxygen contents can give very different values."], "caution": "Some of these results are doubtful; see the notes after them.", "substrate": {"formula": "CdS", "space_group": "P6_3mc", "lattice_lengths_A": [4.149, 4.149, 6.761], "face": "(0001)A", "cells_in_the_ending": 4, "outer_planes_before_relaxing": "Cd₃, S₄ at 0.8 Å", "on_the_relaxed_bare_face": "each element's outermost atom lies at a depth of 0.0 Å for Cd and 0.1 Å for S", "hse06_gap_eV": 2.19, "r2scan_rvv10_gap_without_spin_orbit_coupling_eV": 1.59, "spin_orbit_coupling_included": true, "bare_ionisation_energy_eV": 6.08, "bare_electron_affinity_eV": 3.89}, "film": {"formula": "Hf", "space_group": "P6_3/mmc", "lattice_lengths_A": [3.183, 3.183, 5.022], "face": "(0001)", "cells_in_the_ending": 1, "outer_planes_before_relaxing": "Hf, Hf at 2.5 Å", "note": "The lattice lengths are the unstrained crystal's, and the bare levels the strained film's.", "bare_work_function_eV": 4.68}, "fit": "7 cells of Hf(0001) on 4 of CdS(0001)A, with [1-540] along [11-20], in 59.6 Å² and 91 atoms; the film is strained by −1.5% and −1.5% in the plane and +0.6% along its normal", "values": {"electron_barrier_eV": 0.03, "hole_barrier_eV": 2.17, "work_of_separation_J_per_m2": 2.93, "shortest_distance_across_A": 2.51, "interface_dipole_eV": 0.76}, "standard_errors": {"electron_barrier_eV": 0.2, "hole_barrier_eV": 0.2, "interface_dipole_eV": 0.2}, "definitions": {"electron_barrier_eV": "The substrate's conduction edge less the Fermi level.", "hole_barrier_eV": "The Fermi level less the substrate's valence edge.", "work_of_separation_J_per_m2": "The energy to part the interface into two relaxed slabs, with the film still strained.", "shortest_distance_across_A": "The shortest distance between an atom of the substrate and one of the film.", "interface_dipole_eV": "How far joining raises the film's levels against the substrate's, from where a common vacuum level puts them.", "standard_errors": "Rough allowances for tied endings, a field in a slab, charge in r²SCAN's bands or a semimetal's gap on the k-mesh. They aren't statistical, and leave out the method's own error."}, "search": ["the learned potential PET-MAD, with D3's dispersion, relaxed 32 placings of 2 pairs of endings, and has a work of separation of 2.99 J/m² for this one", "CdS(0001)A is made neutral by a partly filled outer plane, and ends, before relaxing and in 4 cells of its face, in Cd₃, S₄ at 0.8 Å", "Hf ends, before relaxing and in one cell of its face, in Hf, Hf at 2.5 Å"], "other_endings": ["in the same DFT with CdS ending in S, Cd₄ at 2.5 Å, which ranks 0.80 J/m² behind: electron barrier 0.64 eV, hole barrier 1.56 eV, dipole −0.42 eV and work of separation 2.17 J/m², with a bare ionisation energy of 6.66 eV for CdS and Hf–S nearest across (its joined cell's furthest atom, of S, moved 2.64 Å; less sure, for a field in a slab, a rearranged joined cell and a rearranged bare slab)"], "bonding": "shortest distance across 2.51 Å (Hf–S, the film's atom first); contacts within 1.17 times their covalent radii and 0.7 Å of both atoms' shortest: Hf–S 20.1 per nm² at 2.51–2.61 Å, Hf–Cd 15.1 per nm² at 2.99–3.10 Å", "structure": {"cell_A": [[8.298, 0.0, 0.0], [-4.149, 7.187, 0.0], [0.0, 0.0, 48.0]], "symbols": "Cd S S S S Cd Cd Cd Cd S S S S Cd Cd Cd Cd S S S S Cd Cd Cd Cd S S S S Cd Cd Cd Cd S S S S Cd Cd Cd Cd S S S S Cd Cd Cd Cd S S S S Cd Cd Cd Hf Hf Hf Hf Hf Hf Hf Hf Hf Hf Hf Hf Hf Hf Hf Hf Hf Hf Hf Hf Hf Hf Hf Hf Hf Hf Hf Hf Hf Hf Hf Hf Hf Hf Hf", "substrate_atoms": 56, "positions_from_the_learned_potential_A": [[-0.06, 2.4, 7.19], [6.32, 1.29, 8.49], [4.14, 4.8, 8.12], [1.91, 1.29, 8.49], [-0.01, 4.65, 8.49], [2.19, 5.94, 9.15], [4.1, 2.54, 9.15], [-2.22, 5.96, 9.16], [-0.03, 2.43, 9.89], [2.07, 5.99, 11.76], [4.15, 2.39, 11.76], [-2.07, 5.99, 11.77], [0.0, 2.39, 12.26], [6.22, 1.2, 12.68], [4.15, 4.79, 12.68], [2.07, 1.2, 12.68], [-0.0, 4.79, 12.68], [6.22, 1.2, 15.22], [4.15, 4.79, 15.22], [2.07, 1.2, 15.22], [-0.0, 4.79, 15.22], [2.07, 5.99, 16.06], [4.15, 2.4, 16.06], [-2.07, 5.99, 16.06], [-0.0, 2.4, 16.06], [2.07, 5.99, 18.6], [4.15, 2.4, 18.6], [-2.07, 5.99, 18.6], [-0.0, 2.4, 18.6], [6.22, 1.2, 19.44], [4.15, 4.79, 19.44], [2.07, 1.2, 19.44], [-0.0, 4.79, 19.44], [6.22, 1.2, 21.98], [4.15, 4.79, 21.98], [2.07, 1.2, 21.98], [-0.0, 4.79, 21.98], [2.07, 5.99, 22.82], [4.15, 2.4, 22.82], [-2.07, 5.99, 22.82], [-0.0, 2.4, 22.82], [2.14, 6.08, 25.35], [4.15, 2.27, 25.32], [-2.04, 6.0, 25.37], [-0.03, 2.38, 25.64], [6.1, 1.14, 26.48], [4.17, 4.7, 26.06], [2.14, 1.17, 26.33], [0.1, 4.94, 26.19], [5.38, 1.98, 28.92], [3.6, 6.97, 29.01], [2.35, 0.88, 28.93], [0.54, 5.87, 28.94], [2.87, 4.15, 28.39], [-2.53, 4.86, 28.36], [0.03, 2.87, 28.35], [4.14, 5.31, 40.81], [4.73, 3.6, 38.37], [4.14, 5.31, 35.8], [4.72, 3.57, 33.25], [4.15, 5.32, 30.87], [5.91, 0.17, 40.81], [2.36, 5.65, 38.37], [5.92, 0.18, 35.8], [2.34, 5.68, 33.23], [5.89, 0.17, 30.63], [1.17, 4.28, 40.81], [1.76, 2.57, 38.37], [1.17, 4.28, 35.8], [1.78, 2.57, 33.25], [1.17, 4.25, 30.81], [3.54, 2.23, 40.81], [4.14, 0.52, 38.37], [3.54, 2.23, 35.8], [4.13, 0.52, 33.16], [3.54, 2.28, 30.68], [-1.2, 6.33, 40.81], [-0.61, 4.62, 38.37], [-1.2, 6.34, 35.8], [-0.61, 4.63, 33.25], [-1.22, 6.31, 30.69], [-1.79, 3.25, 40.81], [7.1, 1.54, 38.37], [-1.79, 3.26, 35.8], [7.09, 1.53, 33.21], [-1.77, 3.28, 30.79], [0.58, 1.2, 40.81], [-2.98, 6.68, 38.37], [0.58, 1.2, 35.8], [-2.96, 6.68, 33.25], [0.59, 1.21, 30.77]], "relaxed_positions_A": [[-0.06, 2.4, 7.19], [6.32, 1.29, 8.49], [4.14, 4.8, 8.12], [1.91, 1.29, 8.49], [-0.01, 4.65, 8.49], [2.19, 5.94, 9.15], [4.1, 2.54, 9.15], [-2.22, 5.96, 9.16], [-0.03, 2.43, 9.89], [2.07, 5.99, 11.76], [4.15, 2.39, 11.76], [-2.07, 5.99, 11.77], [0.0, 2.39, 12.26], [6.22, 1.2, 12.68], [4.15, 4.79, 12.68], [2.07, 1.2, 12.68], [0.0, 4.79, 12.68], [6.22, 1.2, 15.22], [4.15, 4.79, 15.22], [2.07, 1.2, 15.22], [0.0, 4.79, 15.22], [2.07, 5.99, 16.06], [4.15, 2.4, 16.06], [-2.07, 5.99, 16.06], [0.0, 2.4, 16.06], [2.07, 5.99, 18.6], [4.15, 2.4, 18.6], [-2.07, 5.99, 18.6], [0.0, 2.4, 18.6], [6.22, 1.2, 19.44], [4.15, 4.79, 19.44], [2.07, 1.2, 19.44], [0.0, 4.79, 19.44], [6.22, 1.2, 21.98], [4.15, 4.79, 21.98], [2.07, 1.2, 21.98], [0.0, 4.79, 21.98], [2.07, 5.99, 22.82], [4.15, 2.4, 22.82], [-2.07, 5.99, 22.82], [0.0, 2.4, 22.82], [2.19, 6.11, 25.34], [4.13, 2.26, 25.3], [-1.97, 6.0, 25.34], [-0.02, 2.41, 25.59], [6.11, 1.2, 26.47], [4.21, 4.72, 26.09], [2.11, 1.15, 26.32], [0.16, 4.97, 26.26], [5.38, 1.96, 28.97], [3.59, 6.95, 29.07], [2.31, 0.9, 28.95], [0.51, 5.85, 28.96], [2.88, 4.06, 28.4], [-2.55, 4.91, 28.39], [-0.03, 2.82, 28.38], [4.13, 5.3, 40.86], [4.72, 3.59, 38.42], [4.13, 5.3, 35.85], [4.7, 3.56, 33.31], [4.13, 5.29, 30.93], [5.91, 0.16, 40.86], [2.35, 5.64, 38.42], [5.91, 0.17, 35.85], [2.34, 5.67, 33.28], [5.88, 0.15, 30.71], [1.17, 4.27, 40.86], [1.76, 2.56, 38.42], [1.17, 4.28, 35.85], [1.77, 2.55, 33.29], [1.14, 4.24, 30.87], [3.54, 2.22, 40.86], [4.13, 0.51, 38.42], [3.54, 2.22, 35.85], [4.14, 0.52, 33.22], [3.52, 2.27, 30.75], [-1.2, 6.32, 40.86], [-0.61, 4.62, 38.42], [-1.2, 6.33, 35.85], [-0.62, 4.63, 33.28], [-1.24, 6.32, 30.77], [-1.8, 3.24, 40.86], [7.09, 1.54, 38.42], [-1.8, 3.25, 35.85], [7.1, 1.51, 33.25], [-1.81, 3.27, 30.86], [0.57, 1.19, 40.86], [-2.98, 6.67, 38.42], [0.57, 1.2, 35.85], [-2.95, 6.68, 33.29], [0.57, 1.21, 30.82]], "largest_force_eV_per_A": 0.019}, "notes_on_the_results": {"warnings": ["Alone, the slab of CdS carries a field, by which its bare levels were moved 0.22 eV.", "CdS's bare levels, and so the dipole, are those of its partly filled plane, and may be far from a real surface's. So may the line-up, where the crystals hardly bond.", "The Fermi level has reached r²SCAN's own conduction band, whose carriers hold it back, so the barriers are less sure. The edges are read just behind the relaxed atoms.", "The joined cell has rearranged, moving an atom of Cd in CdS by 2.4 Å, and another search could end elsewhere."]}, "run_times": ["structure search with the learned potential PET-MAD and D3 (91 atoms): 167 s on 16 vCPUs (AMD EPYC).", "r²SCAN+rVV10 potentials and edges of a bulk crystal in our DFT code (4 atoms): 5 s on 16 vCPUs (Intel Xeon).", "HSE06 band edges of a bulk crystal in our DFT code (4 atoms): 23 s on 16 vCPUs (Intel Xeon).", "r²SCAN+rVV10 relaxation of a slab in our DFT code, 4 runs (56 to 91 atoms): 28 to 431 s each on 16 vCPUs (Intel Xeon).", "r²SCAN+rVV10 single point of a slab in our DFT code, 2 runs (91 atoms): 246 to 428 s each on 60 vCPUs (AMD EPYC).", "r²SCAN+rVV10 single point of a slab in our DFT code, 3 runs (35 to 56 atoms): 98 to 194 s each on 16 vCPUs (AMD EPYC, Intel Xeon).", "r²SCAN+rVV10 relaxation of a slab in our DFT code (35 atoms): 126 s on 16 vCPUs (Intel Xeon)."]}